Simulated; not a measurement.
{"formula": "ZnMnCr4Te8", "space_group": "F-43m", "property": "magnetocrystalline anisotropy and orbital moments", "method": {"name": "r²SCAN with spin–orbit coupling, by second variation with a local stand-in for r²SCAN's exchange–correlation kernel in the spins' response", "program": "dft", "known_error": "We haven't tested its orbital moments against measurements."}, "notes": ["The crystal and its order are cubic, so to second order in the coupling no direction is favoured. The fourth-order constant that is left isn't calculated.", "Orbital moments are means over a site's atoms, within atomic spheres, in second variation, and positive where parallel to the atom's spin.", "The finest k-mesh has 64 points, with 201 empty bands and a smearing of 0.05 eV.", "An element's sites are numbered as they come in the structure.", "The remaining notes are on the crystal's structure and ground state.", "r²SCAN+rVV10 can choose the wrong magnetic order, or give one to a crystal that really has none."], "caution": "The crystal's structure or ground state is in some doubt; see the notes after the results.", "values": {"anisotropy_constant_MJ_per_m3": null, "spin_magnetisation_T": 0.53, "orbital_moments_μB": {"spins along a": {"Mn": 0.029, "Cr": 0.017, "Te1": 0.011, "Te2": 0.008}}}, "structure": {"cell": {"a": 11.404}, "sites": [["Zn", "4a", 0, 0, 0], ["Mn", "4c", 0.25, 0.25, 0.25], ["Cr", "16e", 0.6251, 0.6251, 0.6251], ["Te", "16e", 0.3852, 0.3852, 0.3852], ["Te", "16e", 0.8658, 0.8658, 0.8658]], "relaxed_in": "r²SCAN+rVV10", "starting_structure": "a guess, made by putting other elements into another crystal's structure, and relaxing or resizing it with learned potentials"}, "ground_state": {"method": "r²SCAN+rVV10", "program": "dft", "energy_above_hull_meV_per_atom": 0, "magnetic_order": "ferromagnetic"}, "notes_on_the_results": {"notes": ["Spin–orbit coupling is added to the collinear state by second variation. In r²SCAN the spin moments within atomic spheres are Mn 4.24, Cr 3.20, Te1 −0.13, Te2 −0.11 μB. Without spin–orbit coupling, and on a rough k-mesh, the gap is about 0.1 eV.", "The remaining notes are on the crystal's structure and ground state.", "The gap depends on the magnetic order: on the k-points of the final runs in r²SCAN+rVV10, an order with opposed spins at +14.5 meV per Mn or Cr atom has a gap about 0.4 eV wider than the given order's.", "Calculated moments can open a gap as narrow as this crystal's in one that is really a metal, as r²SCAN's do in TaSe₂, though a real gap may also be wider."]}, "run_times": {"this_property": ["r²SCAN single point with force-theorem magnetic anisotropy (14 atoms, 4×4×4 k-mesh, spin-polarised): 2.6 min on 4 vCPUs (AMD EPYC)."]}}